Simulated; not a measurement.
{"subject": "Segregation of B to the Σ11 (113)[1-10] symmetric tilt boundary of Au (fcc)", "series": ["Guests at the Σ11 (113)[1-10] symmetric tilt boundary of Au (fcc), in which the guest changes", "B at the grain boundaries of Au (fcc), in which the boundary changes", "B at the Σ11 (113)[1-10] symmetric tilt boundary of fcc metals, in which the host changes"], "method": "Plane-wave PAW r²SCAN, at a cutoff of 420 eV, with no spin–orbit coupling, zero-point energy or entropy. The periodic cell has 110 sites and one guest for every 0.71 nm² of the boundary, 8.7 Å from its images. Its size is fixed, and its second boundary, whose atoms are held, is 13.8 Å away. The learned potential PET-MAD proposed forms at the boundary from 47 starts. r²SCAN relaxed 7 of those forms, mostly the likeliest to be lowest. The perfect crystal, in a cell of 108 sites, was searched likewise. The starts had the guest both on sites and in holes, and an atom that it replaces goes to the perfect crystal. A guest beside a vacancy wasn't tried, and a large one may lie lower there. Relaxations ran to 0.015 eV/Å, looser than the program's default, on 6 k-points with a Gaussian smearing of 0.25 eV. Each energy is a single point on 29 k-points, at a smearing of 0.15 eV, with a search for lower electronic states, extrapolated to no smearing. In those the program solves a few k-points and interpolates to the rest, which isn't its default, and the search's trials take a coarser mesh. The other cells' meshes are about as dense. The other methods are such single points on r²SCAN's lowest structures, scaled to their own volume of Au: PBEsol (330 eV, lengths × 0.9893) and RPBE (330 eV, lengths × 1.0183). Neighbours are an element's atoms up to 1.25 times as far as its nearest. A segregation energy is a form's energy less that of the guest's lowest form in the perfect crystal, so a negative one means that the boundary binds it. Whether the guest would dissolve or precipitate isn't tested.", "known_errors": "In our tests on 14 cases in metals, twice the area moved the lowest segregation energy by 0.04 eV on average (6% of the mean size, and at most 0.20 eV), and the change in the work of separation by 0.05 eV on average (5% of the mean size, and at most 0.39 eV). Harder searches on other potentials found a form over 0.05 eV lower, in the bulk or at the boundary, in none of 40 random cases, and on the faces in 1 of 40.", "lab_check": "This sort missed its lab check, of segregation energies in metals. Differences between guests' enthalpies in one metal were off by 0.43 eV, or 139% of their measured size. The median of three of our higher-energy boundaries stood for a polycrystal. Ours is the lowest site's energy at 0 K, while a measurement is made hot, and averages over many sites.", "clean_boundary": {"method": "r²SCAN", "crystal": "fcc", "sigma": 11, "disorientation_deg": 50.48, "energy_J_m2": 0.129, "excess_volume_A": 0.14, "work_of_separation_J_m2": 2.0, "roomiest_hole_radius_A": 2.22, "roomiest_hole_radius_in_the_bulk_A": 2.06, "repeat_in_coincidence_cells": 1, "found_by": "A search of 3,383 trials on interatomic potentials, ranked by the learned PET-MAD, varied the grains' slide, the boundary's number of atoms and its repeat, at the crystal's composition. r²SCAN relaxed the lowest candidates, and this is the lowest of those that ended soundly, or the simplest that ties with it."}, "in_the_perfect_crystal": [{"form": "interstitial", "r²SCAN": {"nearest_site_of_the_clean_cell_A": 2.06, "guest_to_neighbours_A": {"Au": [2.17, 2.17, 2.17, 2.17, 2.17, 2.17]}, "guest_Voronoi_volume_A3": 10.2, "largest_move_of_the_host_A": 0.11, "guest_Bader_charge_e": 0.45}}, {"form": "off its site, with one Au site left empty 3.5 Å away", "r²SCAN": {"site_without_the_guest": {"neighbours": "12 Au at a mean 2.92 Å", "Voronoi_volume_A3": 17.5}, "guest_off_that_site_A": 3.54, "guest_to_neighbours_A": {"Au": [2.15, 2.15, 2.16, 2.18, 2.18, 2.18]}, "guest_Voronoi_volume_A3": 10.2, "largest_move_of_the_host_A": 0.14, "guest_Bader_charge_e": 0.45, "above_the_lowest_eV": 0.3}}], "at_the_boundary": [{"form": "interstitial, on the plane", "such_places_per_nm2": 7.09, "r²SCAN": {"nearest_site_of_the_clean_cell_A": 2.19, "guest_to_neighbours_A": {"Au": [2.24, 2.24, 2.24, 2.24, 2.26, 2.26]}, "guest_Voronoi_volume_A3": 11.1, "largest_move_of_the_host_A": 0.18, "guest_Bader_charge_e": 0.36, "segregation_energy_eV": -0.41}}, {"form": "interstitial, on the plane", "such_places_per_nm2": 7.09, "r²SCAN": {"nearest_site_of_the_clean_cell_A": 1.79, "guest_to_neighbours_A": {"Au": [2.13, 2.14, 2.14, 2.14, 2.14]}, "guest_Voronoi_volume_A3": 12.0, "largest_move_of_the_host_A": 0.34, "guest_Bader_charge_e": 0.53, "segregation_energy_eV": -0.39}}, {"form": "interstitial, 1.8 Å from the plane", "such_places_per_nm2": 14.18, "r²SCAN": {"nearest_site_of_the_clean_cell_A": 1.98, "guest_to_neighbours_A": {"Au": [2.15, 2.15, 2.16, 2.19, 2.19, 2.26]}, "guest_Voronoi_volume_A3": 10.5, "largest_move_of_the_host_A": 0.18, "guest_Bader_charge_e": 0.44, "segregation_energy_eV": -0.21}}, {"form": "interstitial, 3.2 Å from the plane", "such_places_per_nm2": 14.18, "r²SCAN": {"nearest_site_of_the_clean_cell_A": 1.99, "guest_to_neighbours_A": {"Au": [2.16, 2.16, 2.17, 2.17, 2.18, 2.18]}, "guest_Voronoi_volume_A3": 10.2, "largest_move_of_the_host_A": 0.18, "guest_Bader_charge_e": 0.44, "segregation_energy_eV": -0.05}}, {"form": "interstitial, 0.5 Å from the plane", "such_places_per_nm2": 14.18, "r²SCAN": {"nearest_site_of_the_clean_cell_A": 1.68, "guest_to_neighbours_A": {"Au": [2.08, 2.08, 2.09, 2.2, 2.22]}, "guest_Voronoi_volume_A3": 11.9, "largest_move_of_the_host_A": 0.4, "guest_Bader_charge_e": 0.59, "segregation_energy_eV": -0.05}}, {"form": "interstitial, 4.4 Å from the plane", "such_places_per_nm2": 14.18, "r²SCAN": {"nearest_site_of_the_clean_cell_A": 2.03, "guest_to_neighbours_A": {"Au": [2.16, 2.16, 2.16, 2.16, 2.18, 2.21]}, "guest_Voronoi_volume_A3": 10.3, "largest_move_of_the_host_A": 0.15, "guest_Bader_charge_e": 0.44, "segregation_energy_eV": 0.0}}], "lowest_form": {"segregation_energy_eV": {"r²SCAN": -0.41, "PBEsol": -0.55, "RPBE": -0.29}, "agreement": "The methods agree on the sign. In r²SCAN, PBEsol and RPBE the boundary binds the guest. They span 0.26 eV, or 47% of the largest."}, "cohesion": {"method": "The cell is parted at the weakest cut that was found for the clean boundary (others may be as weak) by 13 Å of vacuum, with a dipole correction, and relaxed. The change in the work of separation is the guest's energy on the faces less that in its lowest form at the boundary (Rice and Wang's measure), so a positive one strengthens it and a negative one embrittles it. This is ideal brittle parting, with no plasticity, and it matters only as far as the guest gathers there. r²SCAN relaxed 6 of the potential's forms on the faces.", "lab_check": "This sort passed its lab check, of the sign of a guest's effect on cohesion in metals. Most of those measurements are loose, and the size of the change is unchecked.", "with_the_guest_in_its_lowest_form_on_or_just_under_either_face": {"form": "added, in the outermost plane of a face", "r²SCAN": {"guest_to_neighbours_A": {"Au": [2.09, 2.11, 2.12, 2.14, 2.27]}, "largest_move_of_the_host_A": 1.16, "guest_Bader_charge_e": 0.53, "change_in_work_function_eV": 0.11, "segregation_energy_eV": -0.95}, "change_in_work_of_separation_eV_per_guest": {"r²SCAN": -0.54, "PBEsol": -0.29, "RPBE": -0.48}, "at_this_coverage": {"r²SCAN": {"J_m2": -0.12, "percent_of_the_clean_work": -6.1}}, "agreement": "The methods agree on the sign. In r²SCAN, PBEsol and RPBE it lowers the work of separation of the boundary. They span 0.25 eV, or 46% of the largest."}, "with_the_guest_left_where_that_cut_finds_it": {"form": "added, in the outermost plane of a face", "r²SCAN": {"guest_to_neighbours_A": {"Au": [2.1, 2.1, 2.11, 2.11, 2.23]}, "largest_move_of_the_host_A": 0.97, "guest_Bader_charge_e": 0.53, "change_in_work_function_eV": 0.14, "segregation_energy_eV": -0.92}, "change_in_work_of_separation_eV_per_guest": {"r²SCAN": -0.51, "PBEsol": -0.16, "RPBE": -0.46}, "at_this_coverage": {"r²SCAN": {"J_m2": -0.12, "percent_of_the_clean_work": -5.8}}, "agreement": "The methods agree on the sign. In r²SCAN, PBEsol and RPBE it lowers the work of this parting, which isn't the easiest. They span 0.35 eV, or 69% of the largest."}}, "structure": {"about": "The lowest form at the boundary, relaxed in r²SCAN, in Å, from the guest outwards. The boundary is normal to z.", "cell": [[7.291, 4.836, 0.0], [-7.291, 4.836, 0.0], [0.0, 0.0, 27.644]], "atoms": "B 0.00 0.00 0.00; Au -1.47 -0.93 -1.40; Au 1.47 -0.93 -1.40; Au 1.47 -0.93 1.40; Au -1.47 -0.93 1.40; Au 1.47 1.72 0.00; Au -1.47 1.72 0.00; Au 0.00 1.32 -2.65; Au 0.00 1.32 2.65; Au 0.00 -3.28 0.00; Au 0.00 -1.36 3.86; Au 0.00 -1.37 -3.86; Au 2.94 1.28 2.55; Au -2.94 1.28 2.55; Au -2.94 1.28 -2.55; Au 2.94 1.28 -2.55; Au 0.00 3.88 1.39; Au 0.00 3.88 -1.39; Au -1.46 -3.57 -2.52; Au 1.46 -3.57 -2.52; Au 1.45 -3.57 2.52; Au -1.46 -3.57 2.52; Au 4.37 1.66 0.00; Au -4.37 1.66 0.00; Au 4.37 -0.95 1.37; Au -4.37 -0.95 1.37; Au -4.38 -0.95 -1.37; Au 4.38 -0.95 -1.37; Au 2.91 -1.36 3.84; Au -2.91 -1.36 3.84; Au -2.91 -1.36 -3.84; Au 2.91 -1.36 -3.84; Au 1.47 0.85 5.07; Au -1.47 0.85 5.07; Au -1.47 0.85 -5.07; Au 1.47 0.85 -5.07; Au 1.47 3.49 3.86; Au -1.47 3.49 3.86; Au -1.47 3.49 -3.87; Au 1.47 3.49 -3.87; Au 0.00 -3.98 5.04; Au 0.00 -3.98 -5.04; Au 1.46 -1.78 6.33; Au -1.46 -1.78 6.33; Au -1.46 -1.78 -6.33; Au 1.46 -1.78 -6.33; Au 4.38 0.86 5.05; Au -4.38 0.86 5.05; Au -4.38 0.86 -5.05; Au 4.38 0.86 -5.05; Au 0.00 3.06 6.33; Au 0.00 3.06 -6.33; Au 0.00 0.43 7.53; Au 0.00 0.43 -7.54; Au 4.37 -1.78 6.33; Au -4.37 -1.78 6.33; Au -4.37 -1.78 -6.33; Au 4.37 -1.78 -6.33; Au 2.92 0.43 7.54; Au -2.92 0.43 7.54; Au -2.92 0.43 -7.54; Au 2.92 0.43 -7.54; Au 0.00 -2.21 8.81; Au 0.00 -2.21 -8.81; Au -1.46 2.63 8.81; Au 1.46 2.63 8.81; Au -1.46 2.63 -8.81; Au 1.46 2.63 -8.81; Au 5.83 0.43 7.53; Au -5.83 0.43 7.53; Au 2.91 -2.21 8.81; Au -2.91 -2.21 8.81; Au -5.83 0.43 -7.53; Au 5.84 0.43 -7.53; Au -2.91 -2.21 -8.81; Au 2.91 -2.21 -8.81; Au 1.46 0.01 9.99; Au -1.46 0.01 9.99; Au -1.46 0.01 -10.00; Au 1.46 0.01 -10.00; Au -4.38 0.01 9.99; Au 4.38 0.01 9.99; Au -4.38 0.01 -10.00; Au 4.38 0.01 -10.00; Au 0.00 -4.83 9.99; Au 0.00 -4.83 -10.00; Au 0.00 2.21 11.31; Au 0.00 2.21 -11.32; Au -1.46 -2.63 11.31; Au 1.46 -2.63 11.31; Au -1.46 -2.63 -11.32; Au 1.46 -2.63 -11.32; Au -2.92 2.21 11.31; Au 2.92 2.21 11.31; Au -2.92 2.21 -11.32; Au 2.92 2.21 -11.32; Au 0.00 -0.42 12.45; Au 0.00 -0.42 -12.46; Au 2.92 -0.42 12.45; Au -2.92 -0.42 12.45; Au 2.92 -0.42 -12.46; Au -2.92 -0.42 -12.46; Au 5.83 -0.42 12.45; Au -5.83 -0.42 12.45; Au 5.83 -0.42 -12.46; Au -5.83 -0.42 -12.46; Au 1.46 1.79 13.82; Au -1.46 1.80 13.82; Au 0.00 -3.04 13.82; Au -4.37 1.80 13.82; Au 4.38 1.80 13.82"}, "run_times": ["relaxations with the learned potential PET-MAD, which propose the guest's sites, 4 runs (108 to 110 atoms): 73 to 197 s each on 16 vCPUs (AMD EPYC, Intel Xeon).", "r²SCAN relaxation, 12 runs (108 to 111 atoms): 86 to 782 s each on 8 vCPUs (AMD EPYC, Intel Xeon).", "r²SCAN single point, with a search for lower electronic states, in the DFT code (108 atoms): 35 s on one H200.", "r²SCAN single point, with a search for lower electronic states, in the DFT code, 3 runs (108 to 110 atoms): 178 to 636 s each on 16 vCPUs (Intel Xeon, Intel Xeon 6975P-C).", "PBEsol stresses of the perfect crystal, for its lattice, in the DFT code (1 atoms): 5 s on 16 vCPUs (AMD EPYC).", "PBEsol single point, with a search for lower electronic states, in the DFT code, 4 runs (109 to 111 atoms): 18 to 23 s each on one H100.", "PBEsol single point, with a search for lower electronic states, in the DFT code (108 atoms): 21 s on one H200.", "RPBE stresses of the perfect crystal, for its lattice, in the DFT code (1 atoms): 8 s on 16 vCPUs (AMD EPYC).", "RPBE single point, with a search for lower electronic states, in the DFT code, 5 runs (108 to 111 atoms): 12 to 29 s each on one H100.", "r²SCAN single point, with a search for lower electronic states, in the DFT code, 9 runs (110 to 111 atoms): 34 to 52 s each on one H100.", "PBEsol single point, with a search for lower electronic states, in the DFT code, 2 runs (110 to 111 atoms): 251 to 284 s each on 16 vCPUs (AMD EPYC, Intel Xeon).", "RPBE single point, with a search for lower electronic states, in the DFT code, 2 runs (110 to 111 atoms): 240 to 338 s each on 16 vCPUs (AMD EPYC, Intel Xeon 6975P-C).", "r²SCAN relaxation, 10 runs (109 to 111 atoms): 13 to 28 s each on one H100.", "r²SCAN relaxation, 3 runs (111 atoms): 406 to 455 s each on 16 vCPUs (AMD EPYC, AMD EPYC 9755, Intel Xeon 6975P-C)."]}